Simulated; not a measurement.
{"property": "local vibrational modes of a defect", "host": "α-Al₂O₃", "formula": "Al2O3", "defect": "C on a site of O paired with Zr on a site of Al", "symbol": "C_O–Zr_Al", "charge": "-1", "space_group_of_the_host": "R-3c", "series": ["Local modes of C on a site of O paired with another defect, in α-Al₂O₃", "Local modes of C_O–Zr_Al in α-Al₂O₃, by charge", "Local modes of C_O–Zr_Al(-1) across hosts"], "method": "Every value is calculated by DFT, and not measured, in the plane-wave PAW program VASP 6.6.1, and is in the meta-GGA r²SCAN unless it's under another method's name. The cell has 80 sites, on the lattice of r²SCAN in our DFT code, with one mean-value k-point, a cutoff of 500 eV and the PAW files Al, C_GW_new, O_GW_new and Zr_sv_GW. Its charge has a uniform background, and its forces no correction for that. Each run began with a rough one in PBEsol, from neutral atoms, whose mismatch in charge can set off a BRMIX warning there. The form and spin that it starts from were the lowest at this charge in HSE06, in a search of many sites, shapes and spins in our DFT code, on an earlier build, in which this charge is stable for some Fermi levels. That leaves out states whose carrier spreads into the host's bands. Such a search misses a lower form in about 4% of cases. r²SCAN relaxed that start, and moved the light atom (C#1) by ±0.02 Å along three axes. The other force constants began as the perfect supercell's in r²SCAN, with guessed springs for new bonds. Those that a local mode needs were then calculated, by further moves along it, until at least 95% of it lay along calculated moves. That analysis is by our own code. To compare methods, the screened hybrid HSE06 and the GGAs PBEsol and RPBE were each set to relax the defect in that cell, and to move it there along the highest of those modes, up to three (only the highest of a degenerate set), allowing for a small change in their shape. All keep that one lattice. Each method's own would change its values. There is no dispersion term, spin–orbit coupling, temperature or zero-point expansion of the lattice.", "lab_check": "For modes of heavier atoms, r²SCAN passed a check against 45 measured lines in semiconductors, with none in an oxide. It found no mode for one. Its harmonic values of the rest were 2.0% off on average and 9% at worst, and its changes between defects in one host were 8% off, with the right sign in 269 of the 270 that were over 3%. HSE06 was about 2% off, and PBEsol and RPBE 3 to 4% too low. Over both H and heavier atoms, 45 isotope shifts were 4.6% off. Most of the measured lines were read in abstracts, reviews and tables, and no mode in a gap of the host's bands was among them.", "known_error": "In 95 defects in oxides, nitrides and other crystals with wide gaps, a cell of about twice this size changed local modes by 0.5% on average and 2.6% at most, but for one that relaxed otherwise. A 2×2×2 k-mesh changed those of about 120 defects by 0.2% on average and 3% at most. Harder PAW files at 950 eV changed 115 defects' modes by 0.5% on average and 7% at most. Moving every atom changed three defects' by at most 0.2%. A mode near a band's edge can count as local in one cell and not in another, and one can be missed if it's weakly localised, above all in a gap, or if it lies mostly on a displaced neighbour. Under 1,000 cm⁻¹ HSE06's values, which come from its forces, are now and then rough. ", "definitions": "A local mode here lies outside the perfect crystal's phonon bands (over 1% above their top, or in a gap and 2.5% clear of them), and has at least 30% of its kinetic energy on the light atoms and their neighbours. The defect's other atoms may have modes of their own, which are given apart, and only where they were calculated and lie over 2% above the bands. The point group is that of the atoms within about 3 Å of the defect, to 0.05 Å. Modes that it makes degenerate are given as one, at their mean, since the cell's shape and its k-points can split them, and can lower the point group too. Wavenumbers are harmonic unless they're called anharmonic, and are for each element's commonest isotope. Whether a mode shows in infrared absorption or Raman scattering isn't calculated. A light atom's force constants and own wavenumbers are with every other atom held, along its three principal axes, and aren't lines of a spectrum. Its quartiles are those of the wavenumbers among which its kinetic energy along that axis is shared once all atoms move. Inside the host's bands these are rough, since they rest mostly on the perfect crystal's force constants, and are no sharp lines. A small v is a vacancy.", "structure_in_r²SCAN": {"shape": "One C lies on a 4-fold site of O, with 3 Al at 1.86 to 1.94 Å and 1 Zr at 1.96 Å. One Zr lies on a 6-fold site of Al, with 1 C at 1.96 Å and 5 O at 1.99 to 2.22 Å. Those two atoms are 1.96 Å apart.", "point_group": "C1", "atoms_Å": {"C#1": "0.000 0.000 0.000", "Al#2": "-1.692 -0.054 0.766", "Al#3": "0.720 -1.532 -0.831", "Al#4": "0.645 1.293 1.299", "Zr#5": "0.669 1.164 -1.427"}, "largest_force_left_eV/Å": 0.009}, "electrons_in_r²SCAN": {"net_spin_μB": 0, "least_gap_within_one_spin_at_the_k_point_eV": 3.25, "energies_of_other_net_spins_above_it_unrelaxed_eV": {"2 μB": 3.06}}, "top_of_the_host's_phonon_bands_in_r²SCAN": "877 cm⁻¹, from the force constants of a perfect cell of 190 sites. Those lack the long-range field of the longest longitudinal optical waves, which may lie higher, or in a gap. Without that field a gap among the optical bands can also close, and a mode in it then isn't listed.", "local_modes": [{"r²SCAN_wavenumber_cm⁻¹": 1046, "degeneracy": 1, "lies": "19% above the host's phonon bands", "shares_of_its_kinetic_energy": {"C#1": 0.84, "Al#2": 0.06}, "moves_for_a_longest_of_1": {"C#1": "0.67 0.10 -0.73", "Al#2": "-0.15 0.00 0.08", "Al#3": "-0.04 0.05 0.05", "Zr#5": "-0.02 -0.03 0.04"}, "changes_of_bonds_with_those_moves": {"C#1–Al#2": 1.09, "C#1–Al#3": -0.58, "C#1–Al#4": 0.22, "C#1–Zr#5": -0.87}, "direction_of_C#1's_move": "43° from the c axis", "isotopes_in_r²SCAN": [{"change": "¹³C in place of ¹²C at C#1", "wavenumber_cm⁻¹": 1012, "shift_cm⁻¹": -34.1}], "by_method_cm⁻¹": {"r²SCAN": 1046, "HSE06": 1049, "PBEsol": 1028, "RPBE": 1038}, "methods'_range_as_%_of_their_mean": 2.1}, {"r²SCAN_wavenumber_cm⁻¹": 917, "degeneracy": 1, "lies": "5% above the host's phonon bands, but so near them that the longest longitudinal optical waves, which the cell lacks, may reach it", "shares_of_its_kinetic_energy": {"C#1": 0.63, "Al#3": 0.07}, "moves_for_a_longest_of_1": {"C#1": "0.07 0.97 0.21", "Al#3": "0.06 -0.20 -0.08", "Al#4": "-0.04 -0.10 -0.05"}, "changes_of_bonds_with_those_moves": {"C#1–Al#3": 1.08, "C#1–Al#4": -0.93, "C#1–Zr#5": -0.48}, "direction_of_C#1's_move": "78° from the c axis", "isotopes_in_r²SCAN": [{"change": "¹³C in place of ¹²C at C#1", "wavenumber_cm⁻¹": 897, "shift_cm⁻¹": -20.5}], "by_method_cm⁻¹": {"r²SCAN": 917, "HSE06": 917, "PBEsol": 903, "RPBE": 913}, "methods'_range_as_%_of_their_mean": 1.5}], "light_atoms_in_r²SCAN": [{"atom": "C#1", "neighbours_Å": {"Al#2": 1.858, "Al#3": 1.886, "Al#4": 1.943, "Zr#5": 1.959}, "principal_axes": [{"axis": "0.67 0.12 -0.74", "force_constant_eV/Å²": 42.4, "own_wavenumber_cm⁻¹": 980, "quartiles_cm⁻¹": [1050, 1050, 1050]}, {"axis": "-0.08 -0.97 -0.23", "force_constant_eV/Å²": 30.2, "own_wavenumber_cm⁻¹": 828, "quartiles_cm⁻¹": [810, 920, 920]}, {"axis": "0.74 -0.21 0.64", "force_constant_eV/Å²": 15.9, "own_wavenumber_cm⁻¹": 601, "quartiles_cm⁻¹": [410, 630, 710]}]}], "bonds_by_method_Å": {"mean from C#1 to Al#2 and Al#3": {"r²SCAN": 1.872, "HSE06": 1.87, "PBEsol": 1.871, "RPBE": 1.866}}, "host_crystal": {"primitive_cell_Å": ["-4.7596 0.0000 0.0000", "2.3798 -4.1219 0.0000", "-2.3798 1.3740 4.3321"], "supercell_matrices": {"80 sites": [[-2, -2, 0], [-2, 0, 0], [0, 0, -2]]}}, "run_times": ["r²SCAN relaxation, force constants and local modes, in VASP, in the small cell (80 atoms): 892 s on 16 vCPUs (AMD EPYC).", "HSE06 relaxation and displacements, in VASP, in the small cell (80 atoms): 3,309 s on 16 vCPUs (AMD EPYC).", "PBEsol relaxation and displacements, in VASP, in the small cell (80 atoms): 274 s on 16 vCPUs (AMD EPYC).", "RPBE relaxation and displacements, in VASP, in the small cell (80 atoms): 207 s on 16 vCPUs (AMD EPYC).", "r²SCAN single point at another spin, in VASP, in the small cell (80 atoms): 230 s on 16 vCPUs (AMD EPYC)."]}